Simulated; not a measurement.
{"material": "P6₃mc CdS(10-10) on P-4m2 CdZnTe₂(100) [zincblende (110)]", "family": "junctions of semiconductors and insulators", "design": {"substrate": "CdZnTe2", "film": "CdS", "fit": 1}, "method": "One abrupt interface between two stoichiometric slabs in vacuum, at 0 K, with the film strained to the substrate. Indices are on the axes of each space group's standard setting. Each crystal was relaxed beforehand in r²SCAN+rVV10 in VASP. The learned potential PET-MAD ranked its faces and endings, and with D3 chose the arrangement, and but for magnetic metals and some other magnets set the film's thinning and inner displacements and each slab's far face, which DFT holds as they are. r²SCAN+rVV10 in our DFT code (PAW, 480 eV, dipole correction) relaxed up to 6 Å on each side of the interface, and the same atoms of each slab alone, for up to three pairs of endings. The values are those of the pair with the highest work of separation less the cost of its two cuts, which is the potential's less what the bare slabs gain in DFT. Band edges are those of the unstrained bulk crystals in HSE06, plus any spin–orbit shift from r²SCAN in VASP, lined up by the atoms' potentials in each slab's middle, and followed to the interface along any field there.", "check_against_measurements": {"summary": "The valence offsets were compared with published measurements on 103 pairs, whatever face was measured, and the conduction offsets on 40, many of them derived from measured gaps. They were 0.91 and 0.93 eV off (root mean square). Half of the valence offsets were within 0.38 eV, but 19 missed by over 1 eV, and the worst by 3.9 eV. Sorted afterwards, those with a face that is said to be made neutral by a partly filled plane, or with a warning of a field, did no better than predicting no change, and those with a gap of over 6 eV were about 1.2 eV off. The work and the dipole are unchecked. About a fifth of the library was added after this comparison: most of its magnets, ordered alloys and semimetals, every crystal of over 24 atoms, and those with Pr, Nd or a noble gas.", "properties": {"valence offset": {"bar": "missed, with a mean error in a change of 0.92 eV, against a bar of 0.35 and 1.76 for predicting no change", "least_change_taken_as_resolved": "0.95 eV"}, "conduction offset": {"bar": "missed, with a mean error in a change of 0.70 eV, against a bar of 0.35 and 1.42 for predicting no change", "least_change_taken_as_resolved": "0.95 eV"}}}, "warnings": ["Under this face, CdZnTe₂'s ordered cell has planes with unlike shares of Cd and Zn, where a random alloy's are alike. So its bare levels and the values belong to this ordering and ending, and needn't be the alloy's.", "CdZnTe₂ is a small ordered cell, which stands for a crystal whose mixed atoms are usually disordered. Its gap and band edges may differ from a random one's by a few tenths of an eV.", "Nothing tests how far the two crystals would react in time, or whether this interface could be grown. Other faces, endings or oxygen contents can give very different values."], "substrate": {"formula": "CdZnTe2", "space_group": "P-4m2", "lattice_lengths_A": [4.431, 4.431, 6.381], "face": "(100)", "cells_in_the_ending": 1, "outer_planes_before_relaxing": "CdTe, ZnTe at 2.2 Å", "on_the_relaxed_bare_face": "each element's outermost atom lies at a depth of 0.0 Å for Te, 0.7 Å for Cd and 2.3 Å for Zn", "hse06_gap_eV": 1.53, "r2scan_rvv10_gap_without_spin_orbit_coupling_eV": 1.36, "spin_orbit_coupling_included": true, "bare_ionisation_energy_eV": 5.32, "bare_electron_affinity_eV": 3.79}, "film": {"formula": "CdS", "space_group": "P6_3mc", "lattice_lengths_A": [4.149, 4.149, 6.761], "face": "(10-10)", "cells_in_the_ending": 1, "outer_planes_before_relaxing": "CdS, CdS at 1.2 Å", "on_the_relaxed_bare_face": "each element's outermost atom lies at a depth of 0.0 Å for S and 0.7 Å for Cd", "note": "The lattice lengths are the unstrained crystal's, and the bare levels the strained film's.", "hse06_gap_eV": 2.19, "r2scan_rvv10_gap_without_spin_orbit_coupling_eV": 1.59, "spin_orbit_coupling_included": true, "bare_ionisation_energy_eV": 6.72, "bare_electron_affinity_eV": 4.53}, "fit": "5 cells of CdS(10-10) on 5 of CdZnTe₂(100), with [1-21-3] along [011], in 141.3 Å² and 220 atoms; the film is strained by +2.9% and −2.1% in the plane and −0.6% along its normal", "values": {"valence_offset_eV": -1.06, "conduction_offset_eV": -0.4, "work_of_separation_J_per_m2": 0.31, "shortest_distance_across_A": 2.66, "interface_dipole_eV": 0.34, "alignment": "staggered (type II), with the lower conduction edge in CdS and the higher valence edge in CdZnTe₂"}, "standard_errors": {"work_of_separation_J_per_m2": 0.02, "valence_offset_eV": 0.1, "conduction_offset_eV": 0.1, "interface_dipole_eV": 0.15, "shortest_distance_across_A": 0.17}, "definitions": {"valence_offset_eV": "The film's valence edge less the substrate's.", "conduction_offset_eV": "The film's conduction edge less the substrate's.", "work_of_separation_J_per_m2": "The energy to part the interface into two relaxed slabs, with the film still strained.", "shortest_distance_across_A": "The shortest distance between an atom of the substrate and one of the film.", "interface_dipole_eV": "How far joining raises the film's levels against the substrate's, from where a common vacuum level puts them.", "standard_errors": "Rough allowances for tied endings, a field in a slab, charge in r²SCAN's bands or a semimetal's gap on the k-mesh. They aren't statistical, and leave out the method's own error."}, "search": ["the learned potential PET-MAD, with D3's dispersion, relaxed 32 placings of 2 pairs of endings, and has a work of separation of 0.32 J/m² for this one", "CdZnTe₂ ends, before relaxing and in one cell of its face, in CdTe, ZnTe at 2.2 Å", "CdS ends, before relaxing and in one cell of its face, in CdS, CdS at 1.2 Å", "CdZnTe₂'s indices are on its ordered cell's axes, and its (100) is the (110) face of its parent zincblende"], "other_endings": ["in the same DFT with CdZnTe₂ ending in ZnTe, CdTe at 2.2 Å, which ranks 0.03 J/m² behind: valence offset −1.25 eV, conduction offset −0.59 eV, dipole +0.05 eV and work of separation 0.28 J/m², with a bare ionisation energy of 5.42 eV for CdZnTe₂ and S–Zn nearest across (its joined cell's furthest atom, of Zn, moved 1.51 Å; less sure, for a rearranged joined cell)", "another pair of endings ties with the first, in this ranking or in the potential's alone, so its values could have come first"], "bonding": "shortest distance across 2.66 Å (S–Cd, the film's atom first); contacts within 1.17 times their covalent radii and 0.7 Å of both atoms' shortest: S–Cd 2.1 per nm² at 2.66–2.75 Å, Cd–Te 2.1 per nm² at 2.87–3.00 Å", "structure": {"cell_A": [[4.431, 6.381, 0.0], [-13.292, 12.761, 0.0], [0.0, 0.0, 56.0]], "symbols": "Zn Te Cd Te Zn Te Cd Te Zn Te Cd Te Zn Te Cd Te Zn Te Cd Te Zn Te Cd Te Zn Te Cd Te Zn Te Cd Te Zn Te Cd Te Zn Te Cd Te Zn Te Cd Te Zn Te Cd Te Zn Te Cd Te Zn Te Cd Te Zn Te Cd Te Zn Te Cd Te Zn Te Cd Te Zn Te Cd Te Zn Te Cd Te Zn Te Cd Te Zn Te Cd Te Zn Te Cd Te Zn Te Cd Te Zn Te Cd Te Zn Te Cd Te Cd S Cd S Cd S Cd S Cd S Cd S Cd S Cd S Cd S Cd S Cd S Cd S Cd S Cd S Cd S Cd S Cd S Cd S Cd S Cd S Cd S Cd S Cd S Cd S Cd S Cd S Cd S Cd S Cd S Cd S Cd S Cd S Cd S Cd S Cd S Cd S Cd S Cd S Cd S Cd S Cd S Cd S Cd S Cd S Cd S Cd S Cd S Cd S Cd S Cd S Cd S Cd S Cd S Cd S Cd S Cd S Cd S Cd S Cd S Cd S", "substrate_atoms": 100, "positions_from_the_learned_potential_A": [[-6.65, 15.54, 7.84], [-8.86, 14.41, 7.05], [-8.86, 12.85, 9.4], [-11.08, 11.1, 9.57], [-6.65, 15.95, 11.72], [-8.86, 14.49, 11.72], [-8.86, 12.76, 13.94], [-11.08, 11.03, 13.94], [-6.65, 15.95, 16.15], [-8.86, 14.49, 16.15], [-8.86, 12.76, 18.37], [-11.08, 11.03, 18.37], [-6.65, 15.95, 20.58], [-8.86, 14.49, 20.58], [-8.92, 12.74, 22.82], [-11.12, 10.95, 22.84], [-6.81, 15.76, 25.03], [-8.95, 14.19, 25.21], [-8.96, 12.1, 27.38], [-6.93, 17.05, 27.3], [-2.22, 9.16, 7.84], [-4.43, 8.03, 7.05], [-4.43, 6.47, 9.4], [-2.22, 11.1, 9.57], [-2.22, 9.57, 11.72], [-4.43, 8.11, 11.72], [-4.43, 6.38, 13.94], [-2.22, 11.03, 13.94], [-2.22, 9.57, 16.15], [-4.43, 8.11, 16.15], [-4.43, 6.38, 18.37], [-2.22, 11.03, 18.37], [-2.22, 9.57, 20.58], [-4.43, 8.11, 20.58], [-4.42, 6.38, 22.77], [-2.22, 11.07, 22.72], [-2.2, 9.59, 24.89], [-4.46, 8.19, 24.93], [-4.5, 5.99, 26.57], [-2.28, 10.89, 27.08], [-6.65, 9.16, 7.84], [-4.43, 14.41, 7.05], [-4.43, 12.85, 9.4], [-6.65, 11.1, 9.57], [-6.65, 9.57, 11.72], [-4.43, 14.49, 11.72], [-4.43, 12.76, 13.94], [-6.65, 11.03, 13.94], [-6.65, 9.57, 16.15], [-4.43, 14.49, 16.15], [-4.43, 12.76, 18.37], [-6.65, 11.03, 18.37], [-6.65, 9.57, 20.58], [-4.43, 14.49, 20.58], [-4.38, 12.87, 22.89], [-6.6, 11.14, 22.73], [-6.6, 9.78, 24.98], [-4.37, 14.68, 25.07], [-4.05, 12.97, 27.23], [-6.33, 11.21, 27.21], [-11.08, 15.54, 7.84], [-0.0, 1.64, 7.05], [0.0, 0.09, 9.4], [2.21, 4.72, 9.57], [2.22, 3.19, 11.72], [0.0, 1.73, 11.72], [0.0, 0.0, 13.94], [2.22, 4.65, 13.94], [2.22, 3.19, 16.15], [0.0, 1.73, 16.15], [0.0, 0.0, 18.37], [2.22, 4.65, 18.37], [2.22, 3.19, 20.58], [0.0, 1.73, 20.58], [-8.84, 19.12, 22.76], [2.24, 4.65, 22.76], [-10.93, 15.92, 24.95], [0.03, 1.84, 24.9], [-8.87, 18.83, 26.52], [2.28, 4.54, 27.12], [-2.22, 2.78, 7.84], [-0.0, 8.03, 7.05], [0.0, 6.47, 9.4], [-2.22, 4.72, 9.57], [-2.22, 3.19, 11.72], [0.0, 8.11, 11.72], [0.0, 6.38, 13.94], [-2.22, 4.65, 13.94], [-2.22, 3.19, 16.15], [0.0, 8.11, 16.15], [0.0, 6.38, 18.37], [-2.22, 4.65, 18.37], [-2.22, 3.19, 20.58], [0.0, 8.11, 20.58], [0.03, 6.4, 22.86], [-2.2, 4.66, 22.8], [-2.26, 3.18, 25.01], [-0.01, 8.08, 25.12], [0.13, 6.26, 27.3], [-2.18, 4.67, 27.21], [-2.08, 9.34, 48.23], [-2.44, 4.65, 48.95], [-2.12, 2.47, 47.74], [-0.12, 7.93, 47.61], [-2.61, 11.42, 45.18], [-3.2, 6.65, 45.27], [-3.0, 4.42, 44.07], [-0.94, 9.86, 44.09], [-1.68, 9.52, 41.68], [-2.27, 4.76, 41.67], [-2.12, 2.5, 40.5], [-0.06, 7.95, 40.52], [-2.56, 11.43, 38.11], [-3.16, 6.67, 38.1], [-3.0, 4.42, 36.93], [-0.94, 9.86, 36.94], [-1.68, 9.52, 34.54], [-2.27, 4.76, 34.52], [-2.09, 2.53, 33.38], [-0.02, 7.95, 33.48], [-2.47, 11.39, 30.89], [-3.29, 6.58, 30.92], [-3.13, 4.2, 29.89], [-0.98, 9.68, 29.89], [-3.85, 13.17, 48.23], [-4.22, 8.48, 48.95], [-3.89, 6.3, 47.74], [-1.89, 11.76, 47.61], [-8.81, 8.86, 45.18], [-4.97, 10.48, 45.27], [-4.78, 8.24, 44.07], [-7.14, 7.31, 44.09], [-3.45, 13.35, 41.68], [-4.04, 8.59, 41.67], [-3.89, 6.33, 40.5], [-1.83, 11.77, 40.52], [-8.76, 8.88, 38.11], [-4.93, 10.5, 38.1], [-4.78, 8.24, 36.93], [-7.14, 7.31, 36.94], [-3.45, 13.35, 34.54], [-4.04, 8.59, 34.52], [-3.94, 6.3, 33.39], [-1.87, 11.77, 33.35], [-8.81, 8.93, 30.92], [-4.87, 10.44, 31.04], [-5.12, 8.13, 30.21], [-7.38, 7.26, 29.63], [-10.06, 10.62, 48.23], [-5.99, 12.31, 48.95], [-5.67, 10.13, 47.74], [-8.09, 9.21, 47.61], [-10.58, 12.69, 45.18], [-6.74, 14.31, 45.27], [-6.55, 12.07, 44.07], [-8.92, 11.14, 44.09], [-9.65, 10.79, 41.68], [-5.82, 12.41, 41.67], [-5.66, 10.16, 40.5], [-8.03, 9.22, 40.52], [-10.54, 12.71, 38.11], [-6.7, 14.33, 38.1], [-6.55, 12.07, 36.93], [-8.92, 11.14, 36.94], [-9.65, 10.79, 34.54], [-5.82, 12.41, 34.52], [-5.7, 10.15, 33.44], [-8.06, 9.2, 33.35], [-10.58, 12.88, 31.09], [-6.73, 14.35, 30.87], [-6.61, 11.96, 30.1], [-8.99, 11.26, 30.0], [-11.83, 14.45, 48.23], [-7.76, 16.14, 48.95], [-7.44, 13.96, 47.74], [-9.86, 13.03, 47.61], [0.94, 3.76, 45.18], [-8.51, 18.14, 45.27], [-8.32, 15.9, 44.07], [-10.69, 14.96, 44.09], [-11.42, 14.62, 41.68], [-7.59, 16.24, 41.67], [-7.44, 13.99, 40.5], [-9.8, 13.05, 40.52], [0.98, 3.78, 38.11], [-8.47, 18.16, 38.1], [-8.32, 15.9, 36.93], [-10.69, 14.96, 36.94], [-11.42, 14.62, 34.54], [-7.59, 16.24, 34.52], [-7.41, 14.01, 33.32], [-9.77, 13.07, 33.46], [1.14, 3.68, 30.8], [-8.5, 18.14, 30.98], [-8.4, 15.92, 29.69], [-10.65, 14.85, 29.6], [-0.31, 5.51, 48.23], [-0.67, 0.82, 48.95], [-9.21, 17.79, 47.74], [1.66, 4.1, 47.61], [-0.83, 7.59, 45.18], [-1.42, 2.82, 45.27], [3.2, 6.97, 44.07], [0.83, 6.03, 44.09], [0.1, 5.69, 41.68], [-0.5, 0.93, 41.67], [-9.21, 17.81, 40.5], [1.72, 4.12, 40.52], [-0.79, 7.6, 38.11], [-1.39, 2.84, 38.1], [3.2, 6.97, 36.93], [0.83, 6.03, 36.94], [0.1, 5.69, 34.54], [-0.5, 0.93, 34.52], [-9.25, 17.78, 33.41], [1.68, 4.1, 33.3], [-0.96, 7.6, 31.18], [-1.3, 2.84, 30.98], [2.89, 6.83, 30.39], [0.61, 6.07, 29.9]], "relaxed_positions_A": [[-6.65, 15.54, 7.84], [-8.86, 14.41, 7.05], [-8.86, 12.85, 9.4], [-11.08, 11.1, 9.57], [-6.65, 15.95, 11.72], [-8.86, 14.49, 11.72], [-8.86, 12.76, 13.94], [-11.08, 11.03, 13.94], [-6.65, 15.95, 16.15], [-8.86, 14.49, 16.15], [-8.86, 12.76, 18.37], [-11.08, 11.03, 18.37], [-6.65, 15.95, 20.58], [-8.86, 14.49, 20.58], [-8.93, 12.74, 22.82], [-11.12, 10.95, 22.85], [-6.82, 15.76, 25.02], [-8.95, 14.18, 25.23], [-8.97, 12.12, 27.41], [-6.92, 17.05, 27.31], [-2.22, 9.16, 7.84], [-4.43, 8.03, 7.05], [-4.43, 6.47, 9.4], [-2.22, 11.1, 9.57], [-2.22, 9.57, 11.72], [-4.43, 8.11, 11.72], [-4.43, 6.38, 13.94], [-2.22, 11.03, 13.94], [-2.22, 9.57, 16.15], [-4.43, 8.11, 16.15], [-4.43, 6.38, 18.37], [-2.22, 11.03, 18.37], [-2.22, 9.57, 20.58], [-4.43, 8.11, 20.58], [-4.42, 6.39, 22.78], [-2.22, 11.08, 22.72], [-2.19, 9.6, 24.87], [-4.45, 8.19, 24.95], [-4.5, 5.99, 26.58], [-2.27, 10.88, 27.09], [-6.65, 9.16, 7.84], [-4.43, 14.41, 7.05], [-4.43, 12.85, 9.4], [-6.65, 11.1, 9.57], [-6.65, 9.57, 11.72], [-4.43, 14.49, 11.72], [-4.43, 12.76, 13.94], [-6.65, 11.03, 13.94], [-6.65, 9.57, 16.15], [-4.43, 14.49, 16.15], [-4.43, 12.76, 18.37], [-6.65, 11.03, 18.37], [-6.65, 9.57, 20.58], [-4.43, 14.49, 20.58], [-4.38, 12.87, 22.89], [-6.61, 11.14, 22.73], [-6.58, 9.78, 24.97], [-4.37, 14.69, 25.06], [-4.05, 12.95, 27.19], [-6.34, 11.22, 27.21], [-11.08, 15.54, 7.84], [-0.0, 1.64, 7.05], [0.0, 0.09, 9.4], [2.21, 4.72, 9.57], [2.22, 3.19, 11.72], [0.0, 1.73, 11.72], [0.0, 0.0, 13.94], [2.22, 4.65, 13.94], [2.22, 3.19, 16.15], [0.0, 1.73, 16.15], [0.0, 0.0, 18.37], [2.22, 4.65, 18.37], [2.22, 3.19, 20.58], [0.0, 1.73, 20.58], [-8.84, 19.14, 22.77], [2.24, 4.65, 22.76], [-10.91, 15.94, 24.95], [0.05, 1.86, 24.92], [-8.85, 18.84, 26.53], [2.29, 4.56, 27.12], [-2.22, 2.78, 7.84], [-0.0, 8.03, 7.05], [0.0, 6.47, 9.4], [-2.22, 4.72, 9.57], [-2.22, 3.19, 11.72], [0.0, 8.11, 11.72], [0.0, 6.38, 13.94], [-2.22, 4.65, 13.94], [-2.22, 3.19, 16.15], [0.0, 8.11, 16.15], [0.0, 6.38, 18.37], [-2.22, 4.65, 18.37], [-2.22, 3.19, 20.58], [0.0, 8.11, 20.58], [0.03, 6.4, 22.85], [-2.21, 4.67, 22.8], [-2.26, 3.18, 25.0], [-0.01, 8.08, 25.12], [0.13, 6.27, 27.29], [-2.17, 4.66, 27.22], [-2.09, 9.35, 48.23], [-2.45, 4.66, 48.95], [-2.13, 2.48, 47.74], [-0.12, 7.93, 47.62], [-2.61, 11.42, 45.19], [-3.2, 6.65, 45.27], [-3.01, 4.42, 44.08], [-0.95, 9.86, 44.09], [-1.68, 9.52, 41.69], [-2.28, 4.76, 41.67], [-2.13, 2.5, 40.51], [-0.06, 7.95, 40.52], [-2.57, 11.44, 38.12], [-3.17, 6.68, 38.1], [-3.01, 4.42, 36.93], [-0.95, 9.86, 36.95], [-1.68, 9.52, 34.54], [-2.28, 4.76, 34.53], [-2.09, 2.53, 33.37], [-0.02, 7.96, 33.5], [-2.48, 11.41, 30.89], [-3.3, 6.59, 30.92], [-3.12, 4.22, 29.89], [-0.96, 9.7, 29.94], [-3.86, 13.17, 48.23], [-4.22, 8.49, 48.95], [-3.9, 6.31, 47.74], [-1.9, 11.76, 47.62], [-8.82, 8.87, 45.19], [-4.98, 10.48, 45.27], [-4.78, 8.25, 44.08], [-7.15, 7.31, 44.09], [-3.46, 13.35, 41.69], [-4.05, 8.59, 41.67], [-3.9, 6.33, 40.51], [-1.84, 11.78, 40.52], [-8.77, 8.88, 38.12], [-4.94, 10.5, 38.1], [-4.78, 8.25, 36.93], [-7.15, 7.31, 36.95], [-3.46, 13.35, 34.54], [-4.05, 8.59, 34.53], [-3.94, 6.31, 33.39], [-1.88, 11.78, 33.36], [-8.81, 8.94, 30.91], [-4.86, 10.44, 31.05], [-5.12, 8.13, 30.18], [-7.38, 7.26, 29.62], [-10.06, 10.62, 48.23], [-6.0, 12.31, 48.95], [-5.68, 10.13, 47.74], [-8.1, 9.21, 47.62], [-10.59, 12.7, 45.19], [-6.75, 14.31, 45.27], [-6.56, 12.08, 44.08], [-8.92, 11.14, 44.09], [-9.66, 10.8, 41.69], [-5.82, 12.42, 41.67], [-5.67, 10.16, 40.51], [-8.04, 9.23, 40.52], [-10.54, 12.71, 38.12], [-6.71, 14.33, 38.1], [-6.56, 12.08, 36.93], [-8.92, 11.14, 36.95], [-9.66, 10.8, 34.54], [-5.82, 12.42, 34.53], [-5.71, 10.15, 33.44], [-8.06, 9.2, 33.35], [-10.59, 12.86, 31.1], [-6.73, 14.36, 30.87], [-6.59, 11.97, 30.1], [-8.97, 11.27, 30.02], [-11.84, 14.45, 48.23], [-7.77, 16.14, 48.95], [-7.45, 13.96, 47.74], [-9.87, 13.04, 47.62], [0.93, 3.76, 45.19], [-8.52, 18.14, 45.27], [-8.33, 15.9, 44.08], [-10.7, 14.97, 44.09], [-11.43, 14.63, 41.69], [-7.6, 16.25, 41.67], [-7.44, 13.99, 40.51], [-9.81, 13.05, 40.52], [0.97, 3.78, 38.12], [-8.48, 18.16, 38.1], [-8.33, 15.9, 36.93], [-10.7, 14.97, 36.95], [-11.43, 14.63, 34.54], [-7.6, 16.25, 34.53], [-7.42, 14.02, 33.31], [-9.77, 13.08, 33.47], [1.13, 3.69, 30.79], [-8.5, 18.13, 30.98], [-8.41, 15.92, 29.66], [-10.66, 14.83, 29.6], [-0.32, 5.52, 48.23], [-0.68, 0.83, 48.95], [-9.22, 17.79, 47.74], [1.65, 4.11, 47.62], [-0.84, 7.59, 45.19], [-1.43, 2.83, 45.27], [3.19, 6.97, 44.08], [0.82, 6.04, 44.09], [0.09, 5.69, 41.69], [-0.51, 0.93, 41.67], [-9.22, 17.82, 40.51], [1.71, 4.12, 40.52], [-0.8, 7.61, 38.12], [-1.39, 2.85, 38.1], [3.19, 6.97, 36.93], [0.82, 6.04, 36.95], [0.09, 5.69, 34.54], [-0.51, 0.93, 34.53], [-9.26, 17.78, 33.4], [1.67, 4.1, 33.31], [-0.96, 7.6, 31.2], [-1.29, 2.83, 30.98], [2.89, 6.82, 30.35], [0.59, 6.07, 29.91]], "largest_force_eV_per_A": 0.024}, "run_times": ["structure search with the learned potential PET-MAD and D3 (220 atoms): 318 s on 16 vCPUs (AMD EPYC).", "r²SCAN+rVV10 potentials and edges of a bulk crystal in our DFT code, 2 runs (4 atoms): 5 s each on 16 vCPUs (AMD EPYC, Intel Xeon).", "HSE06 band edges of a bulk crystal in our DFT code, 2 runs (4 atoms): 8 to 23 s each on 16 vCPUs (AMD EPYC, Intel Xeon).", "r²SCAN+rVV10 relaxation of a slab in our DFT code, 5 runs (100 to 220 atoms): 96 to 751 s each on 16 vCPUs (AMD EPYC).", "r²SCAN+rVV10 single point of a slab in our DFT code, 2 runs (220 atoms): 396 to 530 s each on 60 vCPUs (AMD EPYC).", "r²SCAN+rVV10 single point of a slab in our DFT code, 3 runs (100 to 120 atoms): 190 to 213 s each on 16 vCPUs (AMD EPYC)."]}